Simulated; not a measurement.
{"material": "Cmcm CaSO₄(001) on I4/mmm Li₂CN₂(101)", "family": "junctions of semiconductors and insulators", "design": {"substrate": "Li2CN2", "film": "CaSO4", "fit": 1}, "method": "One abrupt interface between two stoichiometric slabs in vacuum, at 0 K, with the film strained to the substrate. Indices are on the axes of each space group's standard setting. Each crystal was relaxed beforehand in r²SCAN+rVV10 in VASP. The learned potential PET-MAD ranked its faces and endings, and with D3 chose the arrangement, and but for magnetic metals and some other magnets set the film's thinning and inner displacements and each slab's far face, which DFT holds as they are. r²SCAN+rVV10 in our DFT code (PAW, 480 eV, dipole correction) relaxed up to 6 Å on each side of the interface, and the same atoms of each slab alone, for up to three pairs of endings. The values are those of the pair with the highest work of separation less the cost of its two cuts, which is the potential's less what the bare slabs gain in DFT. Band edges are those of the unstrained bulk crystals in HSE06, plus any spin–orbit shift from r²SCAN in VASP, lined up by the atoms' potentials in each slab's middle, and followed to the interface along any field there.", "check_against_measurements": {"summary": "The valence offsets were compared with published measurements on 103 pairs, whatever face was measured, and the conduction offsets on 40, many of them derived from measured gaps. They were 0.91 and 0.93 eV off (root mean square). Half of the valence offsets were within 0.38 eV, but 19 missed by over 1 eV, and the worst by 3.9 eV. Sorted afterwards, those with a face that is said to be made neutral by a partly filled plane, or with a warning of a field, did no better than predicting no change, and those with a gap of over 6 eV were about 1.2 eV off. The work and the dipole are unchecked. About a fifth of the library was added after this comparison: most of its magnets, ordered alloys and semimetals, every crystal of over 24 atoms, and those with Pr, Nd or a noble gas.", "properties": {"valence offset": {"bar": "missed, with a mean error in a change of 0.92 eV, against a bar of 0.35 and 1.76 for predicting no change", "least_change_taken_as_resolved": "0.95 eV"}, "conduction offset": {"bar": "missed, with a mean error in a change of 0.70 eV, against a bar of 0.35 and 1.42 for predicting no change", "least_change_taken_as_resolved": "0.95 eV"}}}, "known_limit": "Our DFT code often warns that a k-mesh, which is shifted off Γ, lacks the crystal's symmetry. For 107 bulk crystals with that warning, the HSE06 gaps were within 0.1 eV of VASP's. Its effect on the slabs is untested.", "warnings": ["Nothing tests how far the two crystals would react in time, or whether this interface could be grown. Other faces, endings or oxygen contents can give very different values."], "substrate": {"formula": "Li2CN2", "space_group": "I4/mmm", "lattice_lengths_A": [3.635, 3.635, 8.727], "face": "(101)", "cells_in_the_ending": 1, "outer_planes_before_relaxing": "Li, N at 0.4 Å, C at 0.8 Å, N at 1.3 Å", "on_the_relaxed_bare_face": "each element's outermost atom lies at a depth of 0.0 Å for Li, 0.3 Å for N and 0.7 Å for C", "hse06_gap_eV": 4.92, "r2scan_rvv10_gap_without_spin_orbit_coupling_eV": 3.94, "spin_orbit_coupling_included": false, "bare_ionisation_energy_eV": 5.17, "bare_electron_affinity_eV": 0.25}, "film": {"formula": "CaSO4", "space_group": "Cmcm", "lattice_lengths_A": [6.945, 6.18, 6.971], "face": "(001)", "cells_in_the_ending": 1, "outer_planes_before_relaxing": "O, CaSO₂ at 1.2 Å, O at 2.4 Å", "on_the_relaxed_bare_face": "each element's outermost atom lies at a depth of 0.0 Å for O, 1.1 Å for S and 1.2 Å for Ca", "note": "The lattice lengths are the unstrained crystal's, and the bare levels the strained film's.", "hse06_gap_eV": 8.22, "r2scan_rvv10_gap_without_spin_orbit_coupling_eV": 6.95, "spin_orbit_coupling_included": false, "bare_ionisation_energy_eV": 8.53, "bare_electron_affinity_eV": 0.32}, "fit": "3 cells of CaSO₄(001) on 4 of Li₂CN₂(101), with [100] along [1-3-1], in 68.7 Å² and 228 atoms; the film is strained by +4.4% and +2.3% in the plane and −1.3% along its normal", "values": {"valence_offset_eV": -2.5, "conduction_offset_eV": 0.8, "work_of_separation_J_per_m2": 0.6, "shortest_distance_across_A": 1.92, "interface_dipole_eV": 0.87, "alignment": "straddling (type I), with the lower conduction edge in Li₂CN₂ and the higher valence edge in Li₂CN₂"}, "standard_errors": {}, "definitions": {"valence_offset_eV": "The film's valence edge less the substrate's.", "conduction_offset_eV": "The film's conduction edge less the substrate's.", "work_of_separation_J_per_m2": "The energy to part the interface into two relaxed slabs, with the film still strained.", "shortest_distance_across_A": "The shortest distance between an atom of the substrate and one of the film.", "interface_dipole_eV": "How far joining raises the film's levels against the substrate's, from where a common vacuum level puts them."}, "search": ["the learned potential PET-MAD, with D3's dispersion, relaxed 32 placings, and has a work of separation of 0.68 J/m² for this one", "Li₂CN₂ ends, before relaxing and in one cell of its face, in Li, N at 0.4 Å, C at 0.8 Å, N at 1.3 Å", "CaSO₄ ends, before relaxing and in one cell of its face, in O, CaSO₂ at 1.2 Å, O at 2.4 Å"], "other_endings": [], "bonding": "shortest distance across 1.92 Å (O–Li, the film's atom first); contacts within 1.17 times their covalent radii and 0.7 Å of both atoms' shortest: O–Li 5.8 per nm² at 1.92–2.21 Å, Ca–N 4.4 per nm² at 2.57–2.89 Å, S–Li 1.5 per nm² at 2.67 Å", "structure": {"cell_A": [[5.453, 4.727, 0.0], [-3.635, 9.454, 0.0], [0.0, 0.0, 53.76]], "symbols": "Li N C N Li Li N C N Li Li N C N Li Li N C N Li Li N C N Li Li N C N Li Li N C N Li Li N C N Li Li N C N Li Li N C N Li Li N C N Li Li N C N Li Li N C N Li Li N C N Li Li N C N Li Li N C N Li Li N C N Li Li N C N Li Li N C N Li Li N C N Li Li N C N Li Li N C N Li Li N C N Li Li N C N Li O Ca S O O O O Ca S O O O O Ca S O O O O Ca S O O O O Ca S O O O O Ca S O O O O Ca S O O O O Ca S O O O O Ca S O O O O Ca S O O O O Ca S O O O O Ca S O O O O Ca S O O O O Ca S O O O O Ca S O O O O Ca S O O O O Ca S O O O O Ca S O O O", "substrate_atoms": 120, "positions_from_the_learned_potential_A": [[0.0, 9.0, 7.25], [1.82, 8.25, 7.54], [1.82, 7.11, 7.96], [1.82, 5.96, 8.4], [0.0, 5.13, 8.8], [1.81, 5.87, 10.46], [-0.0, 5.0, 10.85], [1.82, 8.59, 11.31], [1.82, 7.45, 11.77], [-0.0, 6.58, 12.14], [1.82, 7.27, 13.82], [-0.0, 6.4, 14.18], [0.0, 5.26, 14.66], [1.82, 8.85, 15.13], [-0.0, 7.97, 15.49], [1.82, 8.67, 17.17], [-0.0, 7.79, 17.54], [0.0, 6.66, 18.01], [-0.0, 5.52, 18.48], [-0.0, 9.37, 18.85], [-0.0, 5.34, 20.53], [0.0, 9.17, 20.89], [-0.0, 8.04, 21.36], [-0.0, 6.9, 21.81], [1.82, 6.0, 22.22], [-0.03, 6.65, 23.84], [1.81, 5.72, 24.22], [3.49, 9.42, 24.84], [-0.05, 8.34, 24.89], [1.57, 7.34, 25.58], [1.82, 13.73, 7.25], [-1.81, 8.25, 7.54], [-1.82, 7.11, 7.96], [-1.82, 5.96, 8.4], [1.82, 9.85, 8.8], [-1.82, 5.87, 10.46], [1.82, 9.72, 10.85], [-1.82, 8.59, 11.31], [-1.82, 7.45, 11.77], [1.82, 11.3, 12.14], [-1.82, 7.27, 13.82], [1.82, 11.12, 14.18], [1.82, 9.99, 14.66], [-1.82, 8.85, 15.13], [1.82, 12.7, 15.49], [-1.82, 8.67, 17.17], [1.82, 12.52, 17.54], [1.82, 11.38, 18.01], [1.82, 10.25, 18.48], [1.82, 14.1, 18.85], [1.82, 10.07, 20.53], [1.82, 13.93, 20.88], [1.84, 12.8, 21.35], [1.85, 11.66, 21.81], [-1.83, 6.0, 22.22], [1.86, 11.51, 23.89], [-1.84, 5.77, 24.26], [-0.01, 9.5, 24.55], [2.02, 13.16, 25.25], [-1.71, 7.41, 25.54], [1.82, 4.28, 7.25], [3.64, 3.52, 7.54], [0.0, 11.83, 7.96], [0.0, 10.68, 8.4], [-1.82, 9.85, 8.8], [-0.0, 10.59, 10.46], [-1.82, 9.72, 10.85], [3.63, 3.86, 11.31], [-0.0, 12.18, 11.77], [1.82, 1.85, 12.14], [-0.0, 12.0, 13.82], [1.82, 1.67, 14.18], [-1.82, 9.99, 14.66], [3.64, 4.12, 15.13], [1.82, 3.25, 15.49], [3.64, 3.94, 17.17], [1.82, 3.07, 17.54], [1.82, 1.93, 18.01], [-1.82, 10.25, 18.48], [1.82, 4.64, 18.85], [-1.82, 10.07, 20.53], [1.82, 4.47, 20.86], [1.82, 3.34, 21.34], [1.82, 2.22, 21.82], [0.01, 10.8, 22.19], [1.85, 2.09, 23.95], [0.02, 10.69, 24.19], [-3.52, 9.54, 24.72], [1.85, 3.65, 25.56], [0.2, 12.17, 25.6], [3.64, 9.0, 7.25], [0.0, 3.52, 7.54], [0.0, 2.38, 7.96], [0.0, 1.23, 8.4], [3.64, 5.13, 8.8], [-0.0, 1.14, 10.46], [3.63, 5.0, 10.85], [-0.0, 3.86, 11.31], [-0.0, 2.73, 11.77], [3.64, 6.58, 12.14], [0.0, 2.55, 13.82], [3.64, 6.4, 14.18], [3.64, 5.26, 14.66], [-0.0, 4.12, 15.13], [3.64, 7.97, 15.49], [-0.0, 3.94, 17.17], [3.64, 7.79, 17.54], [3.64, 6.66, 18.01], [3.64, 5.52, 18.48], [3.64, 9.37, 18.85], [3.64, 5.34, 20.53], [3.63, 9.17, 20.87], [3.62, 8.05, 21.37], [3.61, 6.93, 21.86], [0.0, 1.34, 22.22], [3.58, 6.72, 23.97], [0.02, 1.2, 24.21], [1.83, 4.68, 24.88], [3.38, 8.35, 25.44], [-0.08, 2.75, 25.63], [1.83, 4.22, 46.51], [1.05, 10.5, 45.31], [2.47, 3.51, 45.4], [2.17, 2.05, 45.42], [3.95, 3.64, 45.43], [1.92, 4.13, 44.15], [0.81, 10.81, 43.06], [1.7, 4.41, 41.89], [0.21, 11.48, 41.88], [0.53, 12.92, 41.88], [-1.26, 11.33, 41.87], [0.82, 10.8, 40.71], [1.94, 4.14, 39.6], [1.07, 10.51, 38.43], [2.56, 3.45, 38.43], [2.25, 2.01, 38.44], [4.03, 3.59, 38.43], [1.94, 4.13, 37.27], [0.82, 10.8, 36.16], [1.69, 4.42, 34.99], [0.2, 11.49, 34.99], [0.51, 12.93, 34.99], [-1.27, 11.35, 34.99], [0.82, 10.8, 33.83], [1.94, 4.14, 32.72], [1.06, 10.5, 31.6], [2.54, 3.48, 31.53], [2.24, 2.03, 31.52], [4.01, 3.64, 31.52], [1.92, 4.15, 30.35], [1.01, 10.9, 29.34], [1.74, 4.39, 28.06], [0.29, 11.45, 28.17], [0.44, 12.94, 28.12], [-1.16, 11.16, 28.2], [0.94, 10.86, 26.98], [2.43, 8.94, 46.51], [-0.17, 1.05, 45.31], [3.07, 8.24, 45.4], [2.78, 6.78, 45.42], [-0.89, 3.64, 45.43], [2.53, 8.86, 44.15], [-0.41, 1.36, 43.06], [2.3, 9.14, 41.89], [4.45, 6.75, 41.88], [-0.68, 3.47, 41.88], [2.98, 6.6, 41.87], [-0.39, 1.35, 40.71], [2.55, 8.86, 39.6], [-0.14, 1.06, 38.43], [3.16, 8.18, 38.43], [2.85, 6.73, 38.44], [-0.82, 3.59, 38.43], [2.55, 8.86, 37.27], [-0.4, 1.35, 36.16], [2.29, 9.15, 34.99], [4.44, 6.76, 34.99], [-0.7, 3.48, 34.99], [2.97, 6.62, 34.99], [-0.39, 1.35, 33.83], [2.55, 8.86, 32.72], [-0.13, 1.07, 31.61], [3.16, 8.2, 31.54], [2.82, 6.76, 31.52], [-0.82, 3.61, 31.56], [2.59, 8.89, 30.36], [-0.39, 1.37, 29.37], [2.52, 9.27, 28.09], [4.49, 6.81, 28.21], [-0.62, 3.53, 28.24], [3.02, 6.68, 28.18], [-0.34, 1.45, 27.03], [-2.41, 8.94, 46.51], [0.44, 5.78, 45.31], [-1.77, 8.24, 45.4], [-2.07, 6.78, 45.42], [-0.29, 8.37, 45.43], [-2.32, 8.86, 44.15], [0.2, 6.08, 43.06], [-2.55, 9.14, 41.89], [-0.4, 6.75, 41.88], [-0.08, 8.2, 41.88], [-1.87, 6.6, 41.87], [0.21, 6.08, 40.71], [-2.3, 8.86, 39.6], [0.47, 5.79, 38.43], [-1.69, 8.18, 38.43], [-1.99, 6.73, 38.44], [-0.21, 8.31, 38.43], [-2.3, 8.86, 37.27], [0.21, 6.08, 36.16], [-2.55, 9.15, 34.99], [-0.4, 6.76, 34.99], [-0.1, 8.21, 34.99], [-1.88, 6.62, 34.99], [0.21, 6.08, 33.83], [-2.3, 8.86, 32.72], [0.46, 5.8, 31.56], [-1.7, 8.18, 31.54], [-2.01, 6.74, 31.56], [-0.23, 8.34, 31.53], [-2.3, 8.83, 30.34], [0.06, 6.11, 29.24], [-2.69, 9.17, 28.08], [-0.15, 6.89, 28.01], [0.32, 8.27, 28.13], [-1.63, 6.92, 27.67], [0.56, 6.18, 26.92]], "relaxed_positions_A": [[0.0, 9.0, 7.25], [1.82, 8.25, 7.54], [1.82, 7.11, 7.96], [1.82, 5.96, 8.4], [0.0, 5.13, 8.8], [1.81, 5.87, 10.46], [-0.0, 5.0, 10.85], [1.82, 8.59, 11.31], [1.82, 7.45, 11.77], [0.0, 6.58, 12.14], [1.82, 7.27, 13.82], [0.0, 6.4, 14.18], [0.0, 5.26, 14.66], [1.82, 8.85, 15.13], [0.0, 7.97, 15.49], [1.82, 8.67, 17.17], [0.0, 7.79, 17.54], [0.0, 6.66, 18.01], [0.0, 5.52, 18.48], [0.0, 9.37, 18.85], [0.0, 5.34, 20.53], [0.0, 9.18, 20.91], [-0.0, 8.04, 21.36], [-0.01, 6.9, 21.81], [1.82, 6.02, 22.2], [-0.03, 6.66, 23.81], [1.81, 5.72, 24.23], [3.48, 9.43, 24.88], [-0.04, 8.33, 24.89], [1.56, 7.33, 25.56], [1.82, 13.73, 7.25], [-1.81, 8.25, 7.54], [-1.82, 7.11, 7.96], [-1.82, 5.96, 8.4], [1.82, 9.85, 8.8], [-1.82, 5.87, 10.46], [1.82, 9.72, 10.85], [-1.82, 8.59, 11.31], [-1.82, 7.45, 11.77], [1.82, 11.3, 12.14], [-1.82, 7.27, 13.82], [1.82, 11.12, 14.18], [1.82, 9.99, 14.66], [-1.82, 8.85, 15.13], [1.82, 12.7, 15.49], [-1.82, 8.67, 17.17], [1.82, 12.52, 17.54], [1.82, 11.38, 18.01], [1.82, 10.25, 18.48], [1.82, 14.1, 18.85], [1.82, 10.07, 20.53], [1.82, 13.93, 20.9], [1.84, 12.8, 21.36], [1.85, 11.66, 21.83], [-1.83, 6.0, 22.2], [1.87, 11.51, 23.88], [-1.83, 5.76, 24.27], [-0.0, 9.51, 24.55], [2.05, 13.17, 25.3], [-1.7, 7.4, 25.52], [1.82, 4.28, 7.25], [3.64, 3.52, 7.54], [0.0, 11.83, 7.96], [0.0, 10.68, 8.4], [-1.82, 9.85, 8.8], [-0.0, 10.59, 10.46], [-1.82, 9.72, 10.85], [3.63, 3.86, 11.31], [0.0, 12.18, 11.77], [1.82, 1.85, 12.14], [0.0, 12.0, 13.82], [1.82, 1.67, 14.18], [-1.82, 9.99, 14.66], [3.64, 4.12, 15.13], [1.82, 3.25, 15.49], [3.64, 3.94, 17.17], [1.82, 3.07, 17.54], [1.82, 1.93, 18.01], [-1.82, 10.25, 18.48], [1.82, 4.64, 18.85], [-1.82, 10.07, 20.53], [1.82, 4.47, 20.88], [1.82, 3.34, 21.36], [1.82, 2.22, 21.85], [0.01, 10.79, 22.2], [1.85, 2.07, 23.94], [0.03, 10.69, 24.21], [-3.51, 9.54, 24.75], [1.85, 3.65, 25.56], [0.22, 12.19, 25.6], [3.64, 9.0, 7.25], [0.0, 3.52, 7.54], [0.0, 2.38, 7.96], [0.0, 1.23, 8.4], [3.64, 5.13, 8.8], [-0.0, 1.14, 10.46], [3.63, 5.0, 10.85], [-0.0, 3.86, 11.31], [0.0, 2.73, 11.77], [3.64, 6.58, 12.14], [0.0, 2.55, 13.82], [3.64, 6.4, 14.18], [3.64, 5.26, 14.66], [0.0, 4.12, 15.13], [3.64, 7.97, 15.49], [0.0, 3.94, 17.17], [3.64, 7.79, 17.54], [3.64, 6.66, 18.01], [3.64, 5.52, 18.48], [3.64, 9.37, 18.85], [3.64, 5.34, 20.53], [3.63, 9.17, 20.89], [3.62, 8.05, 21.39], [3.61, 6.93, 21.89], [0.0, 1.34, 22.21], [3.58, 6.72, 23.94], [0.01, 1.2, 24.22], [1.83, 4.69, 24.88], [3.35, 8.38, 25.51], [-0.1, 2.75, 25.62], [1.82, 4.22, 46.5], [1.04, 10.51, 45.29], [2.46, 3.52, 45.39], [2.16, 2.06, 45.4], [3.94, 3.65, 45.41], [1.91, 4.14, 44.14], [0.8, 10.82, 43.05], [1.69, 4.42, 41.87], [0.2, 11.49, 41.87], [0.52, 12.93, 41.86], [-1.27, 11.33, 41.86], [0.81, 10.81, 40.69], [1.93, 4.14, 39.58], [1.06, 10.52, 38.42], [2.55, 3.46, 38.42], [2.24, 2.01, 38.42], [4.02, 3.59, 38.42], [1.93, 4.14, 37.25], [0.81, 10.81, 36.14], [1.68, 4.43, 34.98], [0.19, 11.49, 34.98], [0.5, 12.94, 34.98], [-1.28, 11.36, 34.98], [0.81, 10.81, 33.81], [1.93, 4.14, 32.7], [1.05, 10.5, 31.56], [2.54, 3.48, 31.52], [2.23, 2.03, 31.52], [4.01, 3.64, 31.52], [1.92, 4.15, 30.34], [0.99, 10.89, 29.33], [1.76, 4.38, 28.02], [0.28, 11.44, 28.16], [0.44, 12.93, 28.12], [-1.17, 11.15, 28.18], [0.94, 10.87, 26.97], [2.42, 8.95, 46.5], [-0.18, 1.06, 45.29], [3.07, 8.24, 45.39], [2.77, 6.78, 45.4], [-0.9, 3.65, 45.41], [2.52, 8.86, 44.14], [-0.41, 1.36, 43.05], [2.29, 9.15, 41.87], [4.44, 6.76, 41.87], [-0.69, 3.47, 41.86], [2.97, 6.61, 41.86], [-0.4, 1.36, 40.69], [2.54, 8.87, 39.58], [-0.15, 1.07, 38.42], [3.15, 8.18, 38.42], [2.84, 6.74, 38.42], [-0.83, 3.59, 38.42], [2.54, 8.87, 37.25], [-0.4, 1.36, 36.14], [2.28, 9.16, 34.98], [4.44, 6.77, 34.98], [-0.71, 3.49, 34.98], [2.96, 6.63, 34.98], [-0.4, 1.36, 33.81], [2.54, 8.87, 32.7], [-0.14, 1.06, 31.58], [3.15, 8.2, 31.52], [2.82, 6.76, 31.51], [-0.82, 3.61, 31.56], [2.58, 8.89, 30.34], [-0.38, 1.34, 29.36], [2.54, 9.25, 28.01], [4.5, 6.8, 28.21], [-0.6, 3.52, 28.26], [3.03, 6.68, 28.17], [-0.33, 1.46, 27.02], [-2.42, 8.95, 46.5], [0.43, 5.78, 45.29], [-1.78, 8.24, 45.39], [-2.08, 6.78, 45.4], [-0.3, 8.37, 45.41], [-2.33, 8.86, 44.14], [0.19, 6.09, 43.05], [-2.55, 9.15, 41.87], [-0.41, 6.76, 41.87], [-0.09, 8.2, 41.86], [-1.88, 6.61, 41.86], [0.2, 6.08, 40.69], [-2.31, 8.87, 39.58], [0.46, 5.79, 38.42], [-1.7, 8.18, 38.42], [-2.0, 6.74, 38.42], [-0.22, 8.32, 38.42], [-2.31, 8.87, 37.25], [0.2, 6.08, 36.14], [-2.56, 9.16, 34.98], [-0.41, 6.77, 34.98], [-0.11, 8.21, 34.98], [-1.88, 6.63, 34.98], [0.2, 6.08, 33.81], [-2.31, 8.87, 32.7], [0.44, 5.8, 31.52], [-1.71, 8.18, 31.52], [-2.02, 6.74, 31.55], [-0.24, 8.34, 31.52], [-2.31, 8.83, 30.33], [0.07, 6.1, 29.24], [-2.69, 9.16, 28.01], [-0.15, 6.88, 28.01], [0.31, 8.27, 28.14], [-1.62, 6.9, 27.67], [0.57, 6.17, 26.92]], "largest_force_eV_per_A": 0.032}, "notes_on_the_results": {"warnings": ["In the slab of CaSO₄, the elements' potentials have shifted from the bulk's by amounts that differ by 0.30 eV, and their mean places its edges."]}, "run_times": ["structure search with the learned potential PET-MAD and D3 (228 atoms): 872 s on 16 vCPUs (AMD EPYC).", "r²SCAN+rVV10 potentials and edges of a bulk crystal in our DFT code, 2 runs (5 to 12 atoms): 3 to 5 s each on 16 vCPUs (AMD EPYC).", "HSE06 band edges of a bulk crystal in our DFT code, 2 runs (5 to 12 atoms): 5 to 8 s each on 16 vCPUs (AMD EPYC).", "r²SCAN+rVV10 relaxation of a slab in our DFT code, 3 runs (108 to 228 atoms): 44 to 509 s each on 16 vCPUs (AMD EPYC, Intel Xeon).", "r²SCAN+rVV10 single point of a slab in our DFT code, 3 runs (108 to 228 atoms): 36 to 125 s each on 16 vCPUs (AMD EPYC, Intel Xeon)."]}